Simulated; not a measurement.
{"formula": "NaY(NH2)4", "space_group": "Cc", "property": "orbital make-up of the electronic states", "method": {"name": "r²SCAN, with Löwdin's projections of the states", "program": "our DFT code", "known_error": "In our tests on 61 crystals, our DFT code and VASP agreed within 0.05 eV on a centre and 1 point on a share nine times in ten, but another choice of orbitals often changes a share by 10 to 60% of itself, and typically moves a centre by 0.1 eV, or by 0.3 for an early metal's d and 0.7 for a metal's p."}, "notes": ["Our DFT code projects the states on free atoms' orbitals, made orthogonal by Löwdin's method, and our own script averages over energy, so counts and shares are approximate.", "A shell's centre is the mean energy of the middle 80% of its filled states, over all its element's atoms, and its marks are the means around their 10% and 90% points. Its count includes its share of the bonds, so a formally empty shell has one too.", "What a shell has below the lowest energy that is counted, as in the 2s bands of N, O and F, is left out, so its count can be short.", "Energies are from the valence-band top, and states are counted down to −12 eV. A shell may have gaps between its marks, so its centre is a mean and needn't be a level. Weight in a distant band can pull a mark far out, and the centre too.", "The shares of the highest filled and the lowest empty state are means over any states that are degenerate with them. Those within 0.3 eV can differ, since a flatter band nearby can outweigh that state.", "The d shell of Y is wide enough to take in part of the neighbours' states, so its weight in the filled states can be too high.", "The remaining notes are on the crystal's structure and ground state.", "The gap in r²SCAN is typically 20 to 30% too narrow, by our tests."], "caution": "Some of these results are doubtful; see the notes after them.", "values": {"filled_shells": {"Y 4d": {"electrons_per_atom": 1.2, "centre_eV": -2.29, "lower_mark_eV": -4.7, "upper_mark_eV": -0.5}, "N 2p": {"electrons_per_atom": 4.4, "centre_eV": -2.72, "lower_mark_eV": -6.1, "upper_mark_eV": -0.2}, "H 1s": {"electrons_per_atom": 0.4, "centre_eV": -5.61, "lower_mark_eV": -6.5, "upper_mark_eV": -3.0}}, "shares_within_0.3_eV_of_the_valence_band_top_percent": {"N 2p": 93, "Y 4d": 3, "the rest": 4}, "shares_within_0.3_eV_of_the_conduction_band_bottom_percent": {"H 1s": 23, "N 2p": 8, "Y 4d": 1, "the rest": 68}, "shares_of_the_highest_filled_state_percent": {"N 2p": 94, "Y 4d": 3, "the rest": 3}, "shares_of_the_lowest_empty_state_percent": {"H 1s": 22, "N 2p": 5, "the rest": 72}}, "structure": {"cell": {"a": 7.029, "b": 15.454, "c": 6.007, "beta": 124.49}, "sites": [["Na", "4a", 0, 0.045, 0], ["Y", "4a", 0.0184, 0.1841, 0.5012], ["N", "4a", 0.2469, 0.0733, 0.5019], ["N", "4a", 0.2649, 0.3037, 0.5194], ["N", "4a", 0.273, 0.1973, 0.9821], ["N", "4a", 0.278, 0.4203, 0.01], ["H", "4a", 0.1414, 0.3484, 0.3991], ["H", "4a", 0.1643, 0.4511, 0.8318], ["H", "4a", 0.1726, 0.3919, 0.0546], ["H", "4a", 0.2027, 0.2146, 0.0843], ["H", "4a", 0.3276, 0.283, 0.4119], ["H", "4a", 0.3583, 0.08, 0.4459], ["H", "4a", 0.349, 0.0467, 0.6901], ["H", "4a", 0.3889, 0.1499, 0.0965]], "relaxed_in": "r²SCAN", "starting_structure": "a guess, made by putting other elements into another crystal's structure, and relaxing or resizing it with learned potentials"}, "ground_state": {"method": "r²SCAN", "program": "our DFT code", "energy_above_hull_meV_per_atom": 0, "magnetic_order": "none"}, "notes_on_the_results": {"notes": ["The rest of the states lies in shells that aren't named, such as most elements' outer s, or in no orbital, as between the atoms. At the conduction-band bottom it is so large that the named shells are a poor description. Most metals' empty p shells aren't projected on, so their neighbours' counts and shares take in part of that weight."]}, "run_times": {"this_property": ["Our DFT code, r²SCAN single point with density of states (28 atoms, 5×5×5 k-mesh, 11×11×11 k-mesh for the density of states): 87 s on 16 vCPUs (Intel Xeon)."]}}